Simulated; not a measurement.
{"series": "The 180° wall on (11-20), the armchair inversion boundary, in bulk MgTe that is strained across its polar axis", "what_changes": "the biaxial strain", "about": "These values are gathered from the members' own records, and the series may have further members that aren't given here. A pair of members is compared in the methods that have both. The methods disagree on it if two put it in opposite orders, each by more than any stated margin, and it's otherwise too close to tell if one is within that margin. Signs are counted likewise. A percentage is null where the mean size is within the margin. Agreement between methods doesn't show that they're right.", "quantities": [{"quantity": "the wall's energy, in mJ/m²", "methods_and_checks": ["Plane-wave PAW DFT at 0 K in the DFT code. r²SCAN+rVV10, r²SCAN and PBEsol each have their own structures, and the LDA and HSE06 are single points on the first's, scaled to their own lattices. No directly measured wall energy was found to check these against."], "members": [{"member": "−3%", "r²SCAN+rVV10": 111.6, "r²SCAN": 100.5, "PBEsol": 98.0, "LDA": 108.8, "HSE06": 96.2}, {"member": "0%", "r²SCAN+rVV10": 86.1, "r²SCAN": 77.3, "PBEsol": 75.9, "LDA": 84.7, "HSE06": 74.5}, {"member": "+3%", "r²SCAN+rVV10": 63.2, "r²SCAN": 57.1, "PBEsol": 55.3, "LDA": 62.2, "HSE06": 55.1}], "agreement": {"margin": 2.0, "all methods": {"on_each_member's_sign": {"agree": 3, "disagree": 0}, "on_each_pair's_order": {"agree": 3, "disagree": 0}}, "r²SCAN against r²SCAN+rVV10": {"on_each_member's_sign": {"agree": 3, "disagree": 0}, "on_each_pair's_order": {"agree": 3, "disagree": 0}, "mean_difference": -8.67, "mean_absolute_difference_as_percent_of_the_mean_size": 10.0, "mean_absolute_difference_in_changes_between_members_as_percent_of_their_mean_size": 10.3}, "PBEsol against r²SCAN+rVV10": {"on_each_member's_sign": {"agree": 3, "disagree": 0}, "on_each_pair's_order": {"agree": 3, "disagree": 0}, "mean_difference": -10.6, "mean_absolute_difference_as_percent_of_the_mean_size": 12.2, "mean_absolute_difference_in_changes_between_members_as_percent_of_their_mean_size": 11.8}, "LDA against r²SCAN+rVV10": {"on_each_member's_sign": {"agree": 3, "disagree": 0}, "on_each_pair's_order": {"agree": 3, "disagree": 0}, "mean_difference": -1.73, "mean_absolute_difference_as_percent_of_the_mean_size": 2.0, "mean_absolute_difference_in_changes_between_members_as_percent_of_their_mean_size": 3.7}, "HSE06 against r²SCAN+rVV10": {"on_each_member's_sign": {"agree": 3, "disagree": 0}, "on_each_pair's_order": {"agree": 3, "disagree": 0}, "mean_difference": -11.7, "mean_absolute_difference_as_percent_of_the_mean_size": 13.5, "mean_absolute_difference_in_changes_between_members_as_percent_of_their_mean_size": 15.1}}}, {"quantity": "the barrier to one step of the whole wall, in mJ/m²", "methods_and_checks": ["Plane-wave PAW DFT at 0 K in the DFT code. r²SCAN+rVV10, r²SCAN and PBEsol each have their own structures, and the LDA and HSE06 are single points on the first's, scaled to their own lattices. These barriers are for a periodic cell, and none has been checked against a measurement. In AlN eight defects' effects on one changed by 100% of their mean size, on average, in a cell of twice the area."], "members": [{"member": "−3%", "r²SCAN+rVV10": 108.5, "r²SCAN": 107.0, "PBEsol": 101.2, "LDA": 106.9, "HSE06": 104.4}, {"member": "0%", "r²SCAN+rVV10": 85.8, "r²SCAN": 85.3, "PBEsol": 78.9, "LDA": 83.7, "HSE06": 83.1}, {"member": "+3%", "r²SCAN+rVV10": 66.4, "r²SCAN": 67.2, "PBEsol": 59.0, "LDA": 62.3, "HSE06": 65.0}], "agreement": {"margin": 2.0, "all methods": {"on_each_member's_sign": {"agree": 3, "disagree": 0}, "on_each_pair's_order": {"agree": 3, "disagree": 0}}, "r²SCAN against r²SCAN+rVV10": {"on_each_member's_sign": {"agree": 3, "disagree": 0}, "on_each_pair's_order": {"agree": 3, "disagree": 0}, "mean_difference": -0.4, "mean_absolute_difference_as_percent_of_the_mean_size": 1.1, "mean_absolute_difference_in_changes_between_members_as_percent_of_their_mean_size": 5.5}, "PBEsol against r²SCAN+rVV10": {"on_each_member's_sign": {"agree": 3, "disagree": 0}, "on_each_pair's_order": {"agree": 3, "disagree": 0}, "mean_difference": -7.2, "mean_absolute_difference_as_percent_of_the_mean_size": 8.3, "mean_absolute_difference_in_changes_between_members_as_percent_of_their_mean_size": 1.2}, "LDA against r²SCAN+rVV10": {"on_each_member's_sign": {"agree": 3, "disagree": 0}, "on_each_pair's_order": {"agree": 3, "disagree": 0}, "mean_difference": -2.6, "mean_absolute_difference_as_percent_of_the_mean_size": 3.0, "mean_absolute_difference_in_changes_between_members_as_percent_of_their_mean_size": 5.9}, "HSE06 against r²SCAN+rVV10": {"on_each_member's_sign": {"agree": 3, "disagree": 0}, "on_each_pair's_order": {"agree": 3, "disagree": 0}, "mean_difference": -2.73, "mean_absolute_difference_as_percent_of_the_mean_size": 3.1, "mean_absolute_difference_in_changes_between_members_as_percent_of_their_mean_size": 6.4}}}]}